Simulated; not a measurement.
{"formula": "Ba2Pd4Al3", "space_group": "Cmce", "property": "Bader charges", "method": {"name": "r²SCAN, with Bader's analysis of the density", "program": "our DFT code", "known_error": "In our tests on over 100 crystals, our DFT code's and VASP's mean charges of an element differed by 0.01 e in the median, and by about 0.3 e at most, in perchlorates, where our DFT code's match a calculation with all the electrons."}, "notes": ["Sites are numbered by element in the order of the structure's list, and are given only where an element's atoms differ by 0.05 e or more.", "A Bader charge is not an oxidation state: in a salt it's usually smaller, and in an alloy it also counts how the atoms share the space.", "Our own script averages the atoms' charges, and gives any maximum of the density on a bond between two like atoms of a non-metal or metalloid to those atoms.", "Electrons between the atoms, as in an electride, count as an atom's unless the density has a maximum there."], "values": {"mean_charges_e": {"Ba": 1.15, "Pd": -1.45, "Al": 1.16}, "charges_of_unlike_sites_e": {"Pd1": -1.2, "Pd2": -1.69, "Al1": 0.82, "Al2": 1.34}, "mean_basin_volumes_Å3": {"Ba": 24.1, "Pd": 25.8, "Al": 12.2}}, "structure": {"cell": {"a": 5.814, "b": 17.03, "c": 7.595}, "sites": [["Ba", "8f", 0, 0.1065, 0.4102], ["Pd", "8e", 0.25, 0.4304, 0.25], ["Pd", "8f", 0, 0.194, 0.0161], ["Al", "4a", 0, 0, 0], ["Al", "8e", 0.25, 0.2756, 0.25]], "relaxed_in": "r²SCAN", "starting_structure": "a guess, made by putting other elements into a known structure and scaling its cell"}, "ground_state": {"method": "r²SCAN", "program": "our DFT code", "energy_above_hull_meV_per_atom": 142, "magnetic_order": "none"}, "run_times": {"this_property": ["Our DFT code, r²SCAN single point with Bader charges (18 atoms, 240 k-points): 32 s on 16 vCPUs (Intel Xeon)."]}}